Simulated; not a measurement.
{"material": "Fddd Ag₂SO₄(001) on Pnma Tl₂BeF₄(100)", "family": "junctions of semiconductors and insulators", "design": {"substrate": "Tl2BeF4", "film": "Ag2SO4", "fit": 1}, "method": "One abrupt interface between two stoichiometric slabs in vacuum, at 0 K, with the film strained to the substrate. Indices are on the axes of each space group's standard setting. Each crystal was relaxed beforehand in r²SCAN+rVV10 in VASP. The learned potential PET-MAD ranked its faces and endings, and with D3 chose the arrangement, and but for magnetic metals and some other magnets set the film's thinning and inner displacements and each slab's far face, which DFT holds as they are. r²SCAN+rVV10 in our DFT code (PAW, 480 eV, dipole correction) relaxed up to 6 Å on each side of the interface, and the same atoms of each slab alone, for up to three pairs of endings. The values are those of the pair with the highest work of separation less the cost of its two cuts, which is the potential's less what the bare slabs gain in DFT. Band edges are those of the unstrained bulk crystals in HSE06, plus any spin–orbit shift from r²SCAN in VASP, lined up by the atoms' potentials in each slab's middle, and followed to the interface along any field there.", "check_against_measurements": {"summary": "The valence offsets were compared with published measurements on 103 pairs, whatever face was measured, and the conduction offsets on 40, many of them derived from measured gaps. They were 0.91 and 0.93 eV off (root mean square). Half of the valence offsets were within 0.38 eV, but 19 missed by over 1 eV, and the worst by 3.9 eV. Sorted afterwards, those with a face that is said to be made neutral by a partly filled plane, or with a warning of a field, did no better than predicting no change, and those with a gap of over 6 eV were about 1.2 eV off. The work and the dipole are unchecked. About a fifth of the library was added after this comparison: most of its magnets, ordered alloys and semimetals, every crystal of over 24 atoms, and those with Pr, Nd or a noble gas.", "properties": {"valence offset": {"bar": "missed, with a mean error in a change of 0.92 eV, against a bar of 0.35 and 1.76 for predicting no change", "least_change_taken_as_resolved": "0.95 eV"}, "conduction offset": {"bar": "missed, with a mean error in a change of 0.70 eV, against a bar of 0.35 and 1.42 for predicting no change", "least_change_taken_as_resolved": "0.95 eV"}}}, "known_limit": "Our DFT code often warns that a k-mesh, which is shifted off Γ, lacks the crystal's symmetry. For 107 bulk crystals with that warning, the HSE06 gaps were within 0.1 eV of VASP's. Its effect on the slabs is untested.", "warnings": ["Only those faces of Tl₂BeF₄ that have small cells were tried, so it may have one of lower energy.", "Nothing tests how far the two crystals would react in time, or whether this interface could be grown. Other faces, endings or oxygen contents can give very different values."], "caution": "Some of these results are doubtful; see the notes after them.", "substrate": {"formula": "Tl2BeF4", "space_group": "Pnma", "lattice_lengths_A": [7.598, 5.732, 10.187], "face": "(100)", "cells_in_the_ending": 1, "outer_planes_before_relaxing": "Tl, F at 0.4 Å, TlF₃ at 1.5 Å, Be₂ at 2.0 Å (the cut goes through a plane of Tl₂F, and leaves it partly filled, with Tl)", "on_the_relaxed_bare_face": "each element's outermost atom lies at a depth of 0.0 Å for Tl, 0.6 Å for F and 1.9 Å for Be", "hse06_gap_eV": 5.07, "r2scan_rvv10_gap_without_spin_orbit_coupling_eV": 4.61, "spin_orbit_coupling_included": true, "bare_ionisation_energy_eV": 7.07, "bare_electron_affinity_eV": 2.01}, "film": {"formula": "Ag2SO4", "space_group": "Fddd", "lattice_lengths_A": [5.774, 10.155, 12.617], "face": "(001)", "cells_in_the_ending": 1, "outer_planes_before_relaxing": "O₂, Ag₂S at 0.9 Å, O₂ at 1.7 Å", "on_the_relaxed_bare_face": "each element's outermost atom lies at a depth of 0.0 Å for O, 0.8 Å for S and 0.9 Å for Ag", "note": "The lattice lengths are the unstrained crystal's, and the bare levels the strained film's.", "hse06_gap_eV": 3.16, "r2scan_rvv10_gap_without_spin_orbit_coupling_eV": 1.77, "spin_orbit_coupling_included": true, "bare_ionisation_energy_eV": 7.23, "bare_electron_affinity_eV": 4.06}, "fit": "2 cells of Ag₂SO₄(001) on 1 of Tl₂BeF₄(100), with [100] along [010], in 58.4 Å² and 154 atoms; the film is strained by +0.3% and −0.7% in the plane and +0.6% along its normal", "values": {"valence_offset_eV": 0.83, "conduction_offset_eV": -1.08, "work_of_separation_J_per_m2": 0.48, "shortest_distance_across_A": 2.35, "interface_dipole_eV": 0.98, "alignment": "straddling (type I), with the lower conduction edge in Ag₂SO₄ and the higher valence edge in Ag₂SO₄"}, "standard_errors": {}, "definitions": {"valence_offset_eV": "The film's valence edge less the substrate's.", "conduction_offset_eV": "The film's conduction edge less the substrate's.", "work_of_separation_J_per_m2": "The energy to part the interface into two relaxed slabs, with the film still strained.", "shortest_distance_across_A": "The shortest distance between an atom of the substrate and one of the film.", "interface_dipole_eV": "How far joining raises the film's levels against the substrate's, from where a common vacuum level puts them."}, "search": ["the learned potential PET-MAD, with D3's dispersion, relaxed 32 placings, and has a work of separation of 0.47 J/m² for this one", "Tl₂BeF₄ ends, before relaxing and in one cell of its face, in Tl, F at 0.4 Å, TlF₃ at 1.5 Å, Be₂ at 2.0 Å (the cut goes through a plane of Tl₂F, and leaves it partly filled, with Tl)", "Ag₂SO₄ ends, before relaxing and in one cell of its face, in O₂, Ag₂S at 0.9 Å, O₂ at 1.7 Å"], "other_endings": [], "bonding": "shortest distance across 2.35 Å (Ag–F, the film's atom first); contacts within 1.17 times their covalent radii and 0.7 Å of both atoms' shortest: Ag–F 1.7 per nm² at 2.35 Å, Ag–Tl 1.7 per nm² at 2.68 Å", "structure": {"cell_A": [[5.732, 0.0, 0.0], [0.0, 10.187, 0.0], [0.0, 0.0, 51.84]], "symbols": "Tl F Tl F F F Be Be F F F Tl F Tl Tl F Tl F F F Be Be F F F Tl F Tl Tl F Tl F F F Be Be F F F Tl F Tl Tl F Tl F F F Be Be F F F Tl F Tl Tl F Tl F F F Be Be F F F Tl F Tl O O Ag Ag S O O O O Ag Ag S O O O O Ag Ag S O O O O Ag Ag S O O O O Ag Ag S O O O O Ag Ag S O O O O Ag Ag S O O O O Ag Ag S O O O O Ag Ag S O O O O Ag Ag S O O O O Ag Ag S O O O O Ag Ag S O O", "substrate_atoms": 70, "positions_from_the_learned_potential_A": [[4.24, 3.01, 6.72], [4.3, 6.34, 7.32], [4.28, 8.88, 8.1], [0.29, 1.89, 8.07], [2.81, 1.42, 8.08], [1.15, 9.67, 8.28], [4.28, 5.87, 8.76], [1.42, 0.96, 8.64], [4.25, 4.3, 8.85], [5.53, 6.4, 9.53], [3.03, 6.42, 9.52], [1.41, 4.27, 9.62], [1.44, 1.12, 10.19], [4.3, 1.88, 10.54], [1.42, 8.33, 10.68], [4.3, 9.25, 11.03], [4.29, 6.07, 12.08], [0.17, 3.58, 12.16], [2.7, 3.58, 12.16], [1.43, 5.74, 12.25], [4.3, 9.36, 12.58], [1.43, 4.26, 12.75], [4.3, 0.65, 13.08], [5.57, 8.68, 13.16], [3.03, 8.68, 13.16], [1.43, 0.93, 13.3], [1.43, 4.17, 14.29], [4.3, 3.15, 14.46], [1.43, 7.04, 14.66], [4.3, 6.01, 14.83], [4.3, 9.26, 15.81], [0.16, 1.51, 15.96], [2.7, 1.51, 15.96], [1.43, 9.53, 16.04], [4.3, 5.92, 16.37], [1.43, 0.83, 16.54], [4.3, 4.44, 16.88], [5.57, 6.6, 16.96], [3.03, 6.6, 16.96], [1.43, 4.17, 17.1], [1.43, 0.92, 18.09], [4.3, 1.94, 18.26], [1.43, 8.24, 18.46], [4.3, 9.27, 18.63], [4.3, 6.02, 19.61], [0.16, 3.59, 19.76], [2.7, 3.59, 19.76], [1.43, 5.75, 19.84], [4.3, 9.36, 20.17], [1.43, 4.26, 20.33], [4.29, 0.66, 20.65], [5.57, 8.68, 20.75], [3.03, 8.67, 20.75], [1.43, 0.99, 20.94], [1.44, 4.17, 21.87], [4.31, 3.23, 22.28], [1.43, 6.98, 22.3], [4.29, 6.12, 22.59], [4.32, 9.4, 23.51], [0.19, 1.47, 23.74], [2.69, 1.42, 23.46], [1.44, 9.47, 23.88], [4.26, 6.03, 24.15], [1.5, 0.84, 24.25], [4.17, 4.56, 24.59], [5.59, 6.65, 24.7], [3.03, 6.84, 24.66], [1.35, 4.02, 24.78], [1.72, 0.96, 25.75], [1.39, 8.2, 25.99], [3.83, 7.88, 45.11], [2.11, 6.13, 45.12], [0.17, 5.23, 44.19], [0.04, 8.8, 44.18], [2.97, 7.0, 44.28], [3.83, 6.12, 43.41], [2.11, 7.87, 43.41], [0.67, 5.3, 41.81], [5.25, 8.67, 41.81], [4.35, 6.27, 41.03], [1.57, 7.7, 41.03], [4.39, 9.53, 40.96], [3.55, 8.66, 40.1], [2.37, 5.31, 40.1], [0.93, 7.86, 38.65], [4.98, 6.11, 38.64], [2.96, 5.15, 37.78], [2.96, 8.82, 37.78], [0.09, 6.98, 37.79], [0.93, 6.11, 36.93], [4.99, 7.86, 36.93], [3.56, 5.31, 35.47], [2.37, 8.65, 35.47], [1.53, 6.27, 34.61], [4.4, 7.7, 34.62], [1.53, 9.53, 34.61], [0.69, 8.66, 33.76], [5.24, 5.31, 33.75], [3.8, 7.66, 32.36], [2.0, 6.03, 32.22], [5.55, 5.31, 31.37], [5.51, 9.02, 31.51], [2.82, 7.02, 31.47], [3.52, 6.33, 30.35], [1.93, 8.09, 30.92], [0.38, 5.59, 28.96], [5.22, 9.07, 29.12], [4.02, 6.41, 27.88], [1.45, 7.79, 28.69], [4.28, 9.6, 28.1], [4.16, 8.6, 27.0], [2.07, 5.28, 27.24], [0.96, 2.79, 45.11], [4.98, 1.04, 45.12], [3.03, 0.14, 44.19], [2.9, 3.71, 44.18], [0.1, 1.91, 44.28], [0.96, 1.02, 43.41], [4.97, 2.78, 43.41], [3.54, 0.21, 41.81], [2.38, 3.57, 41.81], [1.48, 1.18, 41.03], [4.43, 2.61, 41.03], [1.53, 4.44, 40.96], [0.69, 3.56, 40.1], [5.24, 0.22, 40.1], [3.8, 2.76, 38.65], [2.12, 1.02, 38.64], [0.09, 0.06, 37.78], [0.09, 3.72, 37.78], [2.96, 1.89, 37.79], [3.8, 1.02, 36.93], [2.12, 2.77, 36.93], [0.69, 0.22, 35.47], [5.23, 3.56, 35.47], [4.39, 1.17, 34.61], [1.53, 2.6, 34.62], [4.39, 4.44, 34.61], [3.55, 3.56, 33.76], [2.37, 0.22, 33.75], [0.82, 2.92, 32.23], [4.9, 1.15, 32.18], [2.92, 0.24, 31.27], [2.93, 3.78, 31.45], [0.03, 2.04, 31.34], [0.91, 1.19, 30.5], [4.89, 2.87, 30.46], [2.95, 9.81, 28.75], [2.0, 3.77, 29.14], [1.33, 1.3, 28.06], [3.86, 2.75, 28.16], [1.18, 4.57, 28.2], [0.26, 3.69, 27.45], [4.76, 0.7, 27.55]], "relaxed_positions_A": [[4.24, 3.01, 6.72], [4.3, 6.34, 7.32], [4.28, 8.88, 8.1], [0.29, 1.89, 8.07], [2.81, 1.42, 8.08], [1.15, 9.67, 8.28], [4.28, 5.87, 8.76], [1.42, 0.96, 8.64], [4.25, 4.3, 8.85], [5.53, 6.4, 9.53], [3.03, 6.42, 9.52], [1.41, 4.27, 9.62], [1.44, 1.12, 10.19], [4.3, 1.88, 10.54], [1.42, 8.33, 10.68], [4.3, 9.25, 11.03], [4.29, 6.07, 12.08], [0.17, 3.58, 12.16], [2.7, 3.58, 12.16], [1.43, 5.74, 12.25], [4.3, 9.36, 12.58], [1.43, 4.26, 12.75], [4.3, 0.65, 13.08], [5.57, 8.68, 13.16], [3.03, 8.68, 13.16], [1.43, 0.93, 13.3], [1.43, 4.17, 14.29], [4.3, 3.15, 14.46], [1.43, 7.04, 14.66], [4.3, 6.01, 14.83], [4.3, 9.26, 15.81], [0.16, 1.51, 15.96], [2.7, 1.51, 15.96], [1.43, 9.53, 16.04], [4.3, 5.92, 16.37], [1.43, 0.83, 16.54], [4.3, 4.44, 16.88], [5.57, 6.6, 16.96], [3.03, 6.6, 16.96], [1.43, 4.17, 17.1], [1.43, 0.92, 18.09], [4.3, 1.94, 18.26], [1.43, 8.24, 18.46], [4.3, 9.27, 18.63], [4.3, 6.02, 19.61], [0.16, 3.59, 19.76], [2.7, 3.59, 19.76], [1.43, 5.75, 19.84], [4.3, 9.36, 20.17], [1.43, 4.26, 20.33], [4.29, 0.65, 20.68], [5.57, 8.69, 20.76], [3.04, 8.68, 20.77], [1.43, 1.0, 20.86], [1.45, 4.17, 21.87], [4.3, 3.22, 22.21], [1.43, 6.99, 22.26], [4.3, 6.11, 22.55], [4.31, 9.44, 23.34], [0.19, 1.43, 23.62], [2.7, 1.39, 23.36], [1.45, 9.45, 23.81], [4.25, 6.01, 24.11], [1.5, 0.82, 24.15], [4.09, 4.54, 24.54], [5.6, 6.56, 24.69], [3.05, 6.87, 24.63], [1.34, 4.0, 24.69], [1.7, 0.98, 25.66], [1.37, 8.17, 25.86], [3.82, 7.88, 44.97], [2.1, 6.14, 44.98], [0.16, 5.24, 44.05], [0.03, 8.8, 44.04], [2.96, 7.01, 44.15], [3.82, 6.12, 43.28], [2.1, 7.88, 43.27], [0.66, 5.31, 41.68], [5.24, 8.67, 41.68], [4.34, 6.28, 40.9], [1.56, 7.7, 40.9], [4.39, 9.54, 40.82], [3.54, 8.66, 39.96], [2.36, 5.32, 39.96], [0.93, 7.86, 38.51], [4.98, 6.12, 38.51], [2.95, 5.16, 37.65], [2.95, 8.82, 37.65], [0.09, 6.99, 37.65], [0.93, 6.12, 36.79], [4.98, 7.87, 36.79], [3.55, 5.32, 35.34], [2.36, 8.66, 35.34], [1.52, 6.27, 34.48], [4.39, 7.7, 34.48], [1.52, 9.54, 34.48], [0.68, 8.66, 33.62], [5.23, 5.32, 33.62], [3.75, 7.71, 32.26], [2.02, 6.01, 32.14], [5.57, 5.27, 31.25], [5.53, 9.01, 31.4], [2.81, 7.0, 31.36], [3.55, 6.3, 30.29], [1.89, 8.01, 30.76], [0.39, 5.57, 28.9], [5.2, 9.08, 29.07], [4.03, 6.43, 27.84], [1.42, 7.83, 28.53], [4.25, 9.63, 28.07], [4.08, 8.63, 26.98], [2.08, 5.27, 27.17], [0.95, 2.79, 44.97], [4.97, 1.04, 44.98], [3.03, 0.14, 44.05], [2.89, 3.71, 44.04], [0.09, 1.91, 44.15], [0.95, 1.03, 43.28], [4.97, 2.79, 43.27], [3.53, 0.21, 41.68], [2.37, 3.58, 41.68], [1.47, 1.19, 40.9], [4.43, 2.61, 40.9], [1.52, 4.44, 40.82], [0.68, 3.57, 39.96], [5.23, 0.22, 39.96], [3.79, 2.77, 38.51], [2.11, 1.02, 38.51], [0.09, 0.06, 37.65], [0.08, 3.73, 37.65], [2.95, 1.9, 37.65], [3.79, 1.02, 36.79], [2.11, 2.77, 36.79], [0.68, 0.23, 35.34], [5.23, 3.57, 35.34], [4.39, 1.18, 34.48], [1.52, 2.61, 34.48], [4.39, 4.44, 34.48], [3.54, 3.57, 33.62], [2.36, 0.22, 33.62], [0.8, 2.91, 32.17], [4.89, 1.13, 32.1], [2.9, 0.17, 31.18], [2.89, 3.78, 31.33], [0.02, 2.03, 31.27], [0.91, 1.2, 30.42], [4.88, 2.87, 30.39], [2.94, 9.89, 28.74], [2.02, 3.75, 29.06], [1.34, 1.31, 27.96], [3.88, 2.77, 28.08], [1.19, 4.57, 28.12], [0.27, 3.67, 27.38], [4.77, 0.71, 27.5]], "largest_force_eV_per_A": 0.071}, "notes_on_the_results": {"warnings": ["Tl₂BeF₄'s bare levels, and so the dipole, are those of its partly filled plane, and may be far from a real surface's. So may the line-up, where the crystals hardly bond.", "Alone, the slab of Ag₂SO₄ carries a field, by which its bare levels were moved 0.12 eV."]}, "run_times": ["structure search with the learned potential PET-MAD and D3 (154 atoms): 600 s on 16 vCPUs (AMD EPYC).", "r²SCAN+rVV10 potentials and edges of a bulk crystal in our DFT code, 2 runs (14 to 28 atoms): 7 to 10 s each on 16 vCPUs (AMD EPYC).", "HSE06 band edges of a bulk crystal in our DFT code (28 atoms): 10 s on 60 vCPUs (AMD EPYC).", "HSE06 band edges of a bulk crystal in our DFT code (14 atoms): 24 s on 16 vCPUs (AMD EPYC).", "r²SCAN+rVV10 relaxation of a slab in our DFT code, 3 runs (70 to 154 atoms): 65 to 890 s each on 16 vCPUs (AMD EPYC, Intel Xeon).", "r²SCAN+rVV10 single point of a slab in our DFT code, 3 runs (70 to 154 atoms): 32 to 84 s each on 16 vCPUs (AMD EPYC, Intel Xeon)."]}